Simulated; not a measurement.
{"subject": "Diffusion of Ta along the Σ3 (111)[1-10] symmetric tilt boundary of Mo (bcc)", "series": ["Solutes and the host's own atoms diffusing along the Σ3 (111)[1-10] symmetric tilt boundary of Mo (bcc), in which the moving element changes", "Diffusion of Ta along grain boundaries of Mo (bcc), in which the boundary changes", "Diffusion of Ta along the Σ3 (111)[1-10] symmetric tilt boundary of metals, in which the host changes"], "method": "Plane-wave PAW r²SCAN, at a cutoff of 450 eV, with no spin–orbit coupling, zero-point energy, tunnelling or entropy. The periodic cell has 120 sites and one defect, 8.9 Å from its images. Its size is fixed, as are the atoms at its second boundary, 13.9 Å away. The perfect crystal's cell has 128 sites, and meshes that are about as dense. A learned potential proposed the defect's forms and the hops between them, some of several atoms at once, within about 4.5 Å of the boundary. An optimiser of ours then relaxed on r²SCAN's forces the forms that might be lowest, and the forms and saddles of the lowest routes, aiming at 0.03 eV/Å, on 6 k-points and with a Gaussian smearing of 0.25 eV. Those runs had no spin. It passed by those of the host's hops that the potential, corrected by the case's DFT results, put about 0.3 eV or more under their route's top. Hops in which atoms pass from site to site in a ring round the cell were left out. Each relaxed hop was traced from end to end, in steps that move no atom by more than about 1 Å, so a short one may have no points but its ends and its top. No frequencies were calculated. Each energy is a single point on 30 k-points, with a search for lower electronic states, extrapolated from a smearing of 0.15 eV. There the program solves a few k-points and interpolates to the rest, and the search's trials take a coarser mesh. The other methods are such single points on r²SCAN's deciding structures, on 30 k-points, scaled to their own volume of Mo: PBEsol (300 eV, lengths × 0.9932) and RPBE (300 eV, lengths × 1.008). Lengths, charges and moments are r²SCAN's. A route is a chain of hops that carries Ta on without end, at least partly along the named direction, and its migration barrier is its highest point over that defect's lowest form. A guest and its vacancy or extra atom travel together, within about half the cell's width, so routes on which they part are left out. Each activation energy counts from the lowest state in its own cell, so where the boundary binds the mover it can have a higher one than the crystal and still carry more. An activation energy adds the cost of forming that defect from the lowest state of Ta in the same cell, with the host's atoms taken from or given to the perfect crystal.", "known_errors": "In random cases without a gap, a second search, twice as hard and on another potential, changed the easiest direction's value by 0.03 eV on average (2% of the mean value), and by over 0.1 eV in 4 of 32, and the other direction's by 0.02 eV on average (1% of the mean value), and by over 0.1 eV in 3 of 32. In tests, mostly of metals' grain boundaries, a new search in a cell of about twice the area changed the easiest direction's value by 0.15 eV on average (8% of the mean value), and by over 0.1 eV in 7 of 12, and the other direction's by 0.13 eV on average (6% of the mean value), and by over 0.1 eV in 3 of 11. One ordered boundary or interface at 0 K isn't a real one, which is more disordered and has many routes.", "lab_check": "This sort missed its lab check, of activation energies in metals. Differences between guests in one metal were off by 0.41 eV, or 148% of their measured size. Differences between metals' self-diffusion were off by 0.50 eV, or 54% of their measured size. Most guests' measurements are of the triple product, which includes segregation, and were compared with the route's top over the guest in the perfect crystal. The median of three of our higher-energy boundaries stood for a polycrystal. Each was taken in its easiest direction, though a real polycrystal needs the harder ones too.", "clean_boundary": {"method": "r²SCAN", "crystal": "bcc", "sigma": 3, "disorientation_deg": 60.0, "energy_J_m2": 2.026, "excess_volume_A": 0.26, "work_of_separation_J_m2": 4.41, "roomiest_hole_radius_A": 2.1, "roomiest_hole_radius_in_the_bulk_A": 1.76, "repeat_in_coincidence_cells": 1, "found_by": "A search of 2,861 trials on interatomic potentials, ranked by the learned PET-MAD, varied the grains' slide, the boundary's number of atoms and its repeat, at the crystal's composition. r²SCAN relaxed the lowest candidates, and this is the lowest of those that ended soundly, or the simplest that ties with it. Another form lies within 3% of its energy."}, "in_the_perfect_crystal": [{"defect": "Ta on a site", "searched": {"PET-MAD": {"starts": 5, "forms": 1}, "r²SCAN": {"forms": 1}}, "forms": [{"form": "A", "Ta": {"neighbours_A": {"Mo": [2.75, 2.75, 2.75, 2.75, 2.75, 2.75, 2.75, 2.75, 3.15, 3.15, 3.15, 3.15, 3.15, 3.16]}, "next_atom_beyond_those_A": 4.46, "Voronoi_volume_A3": 15.9, "from_the_nearest_Mo_site_A": 0.0, "Bader_charge_e": 0.61}, "over_the_lowest_form_eV": {"r²SCAN": 0.0}}], "lowest_form_over_the_lowest_state_of_Ta_here_eV": {"r²SCAN": 0.0, "PBEsol": 0.0, "RPBE": 0.0}}, {"defect": "Ta in place of Mo, with one Mo vacancy", "searched": {"PET-MAD": {"starts": 25, "forms": 6, "paths": 16}, "r²SCAN": {"forms": 5, "paths": 3, "further_tops_looked_at": 1}}, "forms": [{"form": "A", "Ta": {"neighbours_A": {"Mo": [2.75, 2.75, 2.75, 2.75, 2.75, 2.75, 2.76, 2.77, 3.15, 3.15, 3.15, 3.15, 3.16, 3.16]}, "next_atom_beyond_those_A": 4.46, "Voronoi_volume_A3": 16.0, "from_the_nearest_Mo_site_A": 0.0, "Bader_charge_e": 0.61}, "emptiest_Mo_site_before_it_was_emptied": {"neighbours_A": {"Mo": [2.73, 2.73, 2.73, 2.73, 2.73, 2.73, 2.73, 2.73, 3.15, 3.15, 3.15, 3.15, 3.15, 3.15]}, "next_atom_beyond_those_A": 4.46, "Voronoi_volume_A3": 15.6}, "nearest_atom_to_that_site_now_A": 2.7, "Ta_to_that_A": 5.22, "over_the_lowest_form_eV": {"r²SCAN": 0.0}}, {"form": "B", "Ta": {"neighbours_A": {"Mo": [2.75, 2.75, 2.75, 2.75, 2.75, 2.75, 2.76, 2.76, 3.15, 3.15, 3.15, 3.15, 3.16, 3.16]}, "next_atom_beyond_those_A": 4.45, "Voronoi_volume_A3": 15.9, "from_the_nearest_Mo_site_A": 0.01, "Bader_charge_e": 0.62}, "emptiest_Mo_site_before_it_was_emptied": {"neighbours_A": {"Mo": [2.73, 2.73, 2.73, 2.73, 2.73, 2.73, 2.73, 2.73, 3.15, 3.15, 3.15, 3.15, 3.15, 3.15]}, "next_atom_beyond_those_A": 4.46, "Voronoi_volume_A3": 15.6}, "nearest_atom_to_that_site_now_A": 2.7, "Ta_to_that_A": 4.44, "over_the_lowest_form_eV": {"r²SCAN": 0.01}}, {"form": "C", "Ta": {"neighbours_A": {"Mo": [2.75, 2.75, 2.75, 2.75, 2.75, 2.75, 2.76, 2.76, 3.15, 3.15, 3.15, 3.16, 3.16, 3.16]}, "next_atom_beyond_those_A": 4.45, "Voronoi_volume_A3": 16.0, "from_the_nearest_Mo_site_A": 0.01, "Bader_charge_e": 0.61}, "emptiest_Mo_site_before_it_was_emptied": {"neighbours_A": {"Mo": [2.73, 2.73, 2.73, 2.73, 2.73, 2.73, 2.73, 2.73, 3.15, 3.15, 3.15, 3.15, 3.15, 3.15]}, "next_atom_beyond_those_A": 4.46, "Voronoi_volume_A3": 15.6}, "nearest_atom_to_that_site_now_A": 2.68, "Ta_to_that_A": 5.45, "over_the_lowest_form_eV": {"r²SCAN": 0.05}}, {"form": "D", "Ta": {"neighbours_A": {"Mo": [2.73, 2.73, 2.73, 2.76, 2.77, 2.77, 2.82, 3.1, 3.1, 3.1, 3.19, 3.19, 3.19]}, "next_atom_beyond_those_A": 4.37, "Voronoi_volume_A3": 17.7, "from_the_nearest_Mo_site_A": 0.08, "Bader_charge_e": 0.65}, "emptiest_Mo_site_before_it_was_emptied": {"neighbours_A": {"Mo": [2.73, 2.73, 2.73, 2.73, 2.73, 2.73, 2.73, 2.73, 3.15, 3.15, 3.15, 3.15, 3.15, 3.15]}, "next_atom_beyond_those_A": 4.46, "Voronoi_volume_A3": 15.6}, "nearest_atom_to_that_site_now_A": 2.65, "Ta_to_that_A": 2.65, "over_the_lowest_form_eV": {"r²SCAN": 0.06}}], "lowest_form_over_the_lowest_state_of_Ta_here_eV": {"r²SCAN": 3.06, "PBEsol": 2.98, "RPBE": 2.76}, "main_hops": [{"hop": 1, "between_forms": ["D", "D"], "atoms_that_move_A": [["Ta", 2.56]], "Ta_at_the_top": {"neighbours_A": {"Mo": [2.7, 2.7, 2.7, 2.7, 2.7, 2.7]}, "next_atom_beyond_those_A": 3.39, "Voronoi_volume_A3": 19.8, "Bader_charge_e": 0.66}, "top_over_its_two_ends_eV": {"r²SCAN": [1.34, 1.34]}, "top_over_the_lowest_form_eV": {"r²SCAN": 1.4}}, {"hop": 2, "between_forms": ["B", "D"], "atoms_that_move_A": [["Mo", 2.68]], "Mo_at_the_top": {"neighbours_A": {"Mo": [2.65, 2.66, 2.66, 2.7, 2.71, 2.71]}, "next_atom_beyond_those_A": 3.19, "Voronoi_volume_A3": 19.3, "Bader_charge_e": 0.11}, "top_over_its_two_ends_eV": {"r²SCAN": [1.41, 1.37]}, "top_over_the_lowest_form_eV": {"r²SCAN": 1.42}}], "lowest_route_in_any_direction": {"hops_in_a_repeat": 7, "repeat_A": 2.74, "highest_hop": 2, "migration_barrier_eV": {"r²SCAN": 1.42, "PBEsol": 1.32, "RPBE": 1.26}}}, {"defect": "Ta as an interstitial, or on a site beside an interstitial Mo atom", "not_calculated": "The learned potential put this defect's forms, and any routes that it found, over 1 eV above another's."}], "at_the_boundary": [{"defect": "Ta on a site", "searched": {"PET-MAD": {"starts": 25, "forms": 10}, "r²SCAN": {"forms": 6}}, "forms": [{"form": "A", "Ta": {"height_A": 1.78, "neighbours_A": {"Mo": [2.7, 2.71, 2.72, 2.8, 2.8, 2.8, 2.92, 3.03, 3.15, 3.24, 3.24, 3.25, 3.25]}, "next_atom_beyond_those_A": 3.74, "Voronoi_volume_A3": 17.7, "from_the_nearest_Mo_site_A": 0.14, "Bader_charge_e": 0.67}, "over_the_lowest_form_eV": {"r²SCAN": 0.0}}, {"form": "B", "Ta": {"height_A": 0.01, "neighbours_A": {"Mo": [2.78, 2.79, 2.85, 2.87, 2.88, 2.88, 2.94, 2.95, 3.12, 3.14, 3.21, 3.23, 3.3, 3.31]}, "next_atom_beyond_those_A": 4.45, "Voronoi_volume_A3": 18.5, "from_the_nearest_Mo_site_A": 0.0, "Bader_charge_e": 0.75}, "over_the_lowest_form_eV": {"r²SCAN": 0.0}}, {"form": "C", "Ta": {"height_A": 2.83, "neighbours_A": {"Mo": [2.75, 2.76, 2.76, 2.76, 2.76, 2.77, 2.77, 2.87, 3.05, 3.05, 3.05, 3.16, 3.17, 3.17]}, "next_atom_beyond_those_A": 4.45, "Voronoi_volume_A3": 16.0, "from_the_nearest_Mo_site_A": 0.02, "Bader_charge_e": 0.67}, "over_the_lowest_form_eV": {"r²SCAN": 0.06}}], "lowest_form_over_the_lowest_state_of_Ta_here_eV": {"r²SCAN": 0.0, "PBEsol": 0.0, "RPBE": 0.0}}, {"defect": "Ta in place of Mo, with one Mo vacancy", "searched": {"PET-MAD": {"starts": 261, "forms": 242, "paths": 217}, "r²SCAN": {"forms": 19, "paths": 11, "further_tops_looked_at": 12}}, "forms": [{"form": "A", "Ta": {"height_A": 1.2, "neighbours_A": {"Mo": [2.76, 2.77, 2.77, 2.77, 2.92, 3.05, 3.06, 3.09, 3.09, 3.16, 3.4, 3.43]}, "next_atom_beyond_those_A": 3.46, "Voronoi_volume_A3": 19.2, "from_the_nearest_Mo_site_A": 0.74, "Bader_charge_e": 0.73}, "emptiest_Mo_site_before_it_was_emptied": {"height_A": 1.22, "neighbours_A": {"Mo": [2.44, 2.57, 2.66, 2.67, 2.67, 2.74, 2.83, 2.96, 3.05, 3.05, 3.05]}, "next_atom_beyond_those_A": 3.89, "Voronoi_volume_A3": 15.4}, "nearest_atom_to_that_site_now_A": 2.16, "Ta_to_that_A": 2.57, "host_atoms_well_off_their_sites": 3, "over_the_lowest_form_eV": {"r²SCAN": 0.0}}, {"form": "B", "Ta": {"height_A": 1.57, "neighbours_A": {"Mo": [2.76, 2.76, 2.77, 2.77, 2.85, 3.08, 3.08, 3.08, 3.14, 3.16, 3.32, 3.42, 3.44, 3.44]}, "next_atom_beyond_those_A": 3.65, "Voronoi_volume_A3": 19.1, "from_the_nearest_Mo_site_A": 0.39, "Bader_charge_e": 0.73}, "emptiest_Mo_site_before_it_was_emptied": {"height_A": 1.22, "neighbours_A": {"Mo": [2.44, 2.57, 2.66, 2.67, 2.67, 2.74, 2.83, 2.96, 3.05, 3.05, 3.05]}, "next_atom_beyond_those_A": 3.89, "Voronoi_volume_A3": 15.4}, "nearest_atom_to_that_site_now_A": 1.97, "Ta_to_that_A": 2.41, "over_the_lowest_form_eV": {"r²SCAN": 0.21}}, {"form": "C", "Ta": {"height_A": 1.56, "neighbours_A": {"Mo": [2.46, 2.57, 2.72, 2.72, 2.73, 2.75, 2.9, 2.91, 3.02, 3.06, 3.07]}, "next_atom_beyond_those_A": 3.93, "Voronoi_volume_A3": 15.8, "from_the_nearest_Mo_site_A": 0.42, "Bader_charge_e": 0.37}, "emptiest_Mo_site_before_it_was_emptied": {"height_A": 1.22, "neighbours_A": {"Mo": [2.44, 2.57, 2.66, 2.67, 2.67, 2.74, 2.83, 2.96, 3.05, 3.05, 3.05]}, "next_atom_beyond_those_A": 3.89, "Voronoi_volume_A3": 15.4}, "nearest_atom_to_that_site_now_A": 2.17, "Ta_to_that_A": 4.3, "host_atoms_well_off_their_sites": 4, "over_the_lowest_form_eV": {"r²SCAN": 0.76}}, {"form": "D", "Ta": {"height_A": 1.13, "neighbours_A": {"Mo": [2.46, 2.63, 2.69, 2.71, 2.74, 2.74, 2.86, 2.92, 3.05, 3.08, 3.09]}, "next_atom_beyond_those_A": 3.61, "Voronoi_volume_A3": 15.9, "from_the_nearest_Mo_site_A": 0.1, "Bader_charge_e": 0.41}, "emptiest_Mo_site_before_it_was_emptied": {"height_A": 1.21, "neighbours_A": {"Mo": [2.44, 2.57, 2.66, 2.67, 2.67, 2.73, 2.87, 2.95, 3.05, 3.05, 3.05]}, "next_atom_beyond_those_A": 3.91, "Voronoi_volume_A3": 15.4}, "nearest_atom_to_that_site_now_A": 1.95, "Ta_to_that_A": 4.75, "over_the_lowest_form_eV": {"r²SCAN": 0.87}}, {"form": "E", "Ta": {"height_A": 1.19, "neighbours_A": {"Mo": [2.46, 2.56, 2.72, 2.73, 2.73, 2.75, 2.81, 2.99, 3.02, 3.06, 3.07]}, "next_atom_beyond_those_A": 3.76, "Voronoi_volume_A3": 15.7, "from_the_nearest_Mo_site_A": 0.04, "Bader_charge_e": 0.36}, "emptiest_Mo_site_before_it_was_emptied": {"height_A": 1.22, "neighbours_A": {"Mo": [2.44, 2.57, 2.66, 2.67, 2.67, 2.74, 2.83, 2.96, 3.05, 3.05, 3.05]}, "next_atom_beyond_those_A": 3.89, "Voronoi_volume_A3": 15.4}, "nearest_atom_to_that_site_now_A": 1.94, "Ta_to_that_A": 4.45, "over_the_lowest_form_eV": {"r²SCAN": 0.99}}, {"form": "F", "Ta": {"height_A": 1.19, "neighbours_A": {"Mo": [2.45, 2.57, 2.73, 2.73, 2.73, 2.75, 2.85, 2.97, 3.04, 3.06, 3.06]}, "next_atom_beyond_those_A": 3.78, "Voronoi_volume_A3": 15.8, "from_the_nearest_Mo_site_A": 0.04, "Bader_charge_e": 0.37}, "emptiest_Mo_site_before_it_was_emptied": {"height_A": 1.22, "neighbours_A": {"Mo": [2.44, 2.57, 2.66, 2.67, 2.67, 2.74, 2.83, 2.96, 3.05, 3.05, 3.05]}, "next_atom_beyond_those_A": 3.89, "Voronoi_volume_A3": 15.4}, "nearest_atom_to_that_site_now_A": 1.94, "Ta_to_that_A": 4.45, "over_the_lowest_form_eV": {"r²SCAN": 1.0}}, {"form": "G", "Ta": {"height_A": 1.44, "neighbours_A": {"Mo": [2.48, 2.53, 2.74, 2.76, 2.83, 2.84, 2.86, 2.88, 2.88, 2.89, 2.98]}, "next_atom_beyond_those_A": 4.03, "Voronoi_volume_A3": 15.6, "from_the_nearest_Mo_site_A": 0.29, "Bader_charge_e": 0.43}, "emptiest_Mo_site_before_it_was_emptied": {"height_A": 1.92, "neighbours_A": {"Mo": [2.66, 2.67, 2.67, 2.73, 2.74, 2.75, 2.76, 3.11, 3.18, 3.18, 3.19, 3.22, 3.29]}, "next_atom_beyond_those_A": 3.83, "Voronoi_volume_A3": 17.0}, "nearest_atom_to_that_site_now_A": 1.5, "Ta_to_that_A": 5.01, "host_atoms_well_off_their_sites": 4, "over_the_lowest_form_eV": {"r²SCAN": 1.46}}], "lowest_form_over_the_lowest_state_of_Ta_here_eV": {"r²SCAN": 0.73, "PBEsol": 0.74, "RPBE": 0.7}, "main_hops": [{"hop": 1, "between_forms": ["B", "F"], "atoms_that_move_A": [["Mo", 2.47], ["Ta", 2.4]], "Ta_at_the_top": {"height_A": 1.32, "neighbours_A": {"Mo": [2.51, 2.55, 2.72, 2.86, 2.88, 2.92, 2.92, 2.93, 2.96, 3.22, 3.28]}, "next_atom_beyond_those_A": 3.73, "Voronoi_volume_A3": 17.3, "Bader_charge_e": 0.45}, "top_over_its_two_ends_eV": {"r²SCAN": [1.26, 0.47]}, "top_over_the_lowest_form_eV": {"r²SCAN": 1.47}}, {"hop": 2, "between_forms": ["one that isn't listed", "G"], "atoms_that_move_A": [["Mo", 1.34], ["Mo", 0.93]], "Mo_at_the_top": {"height_A": 1.38, "neighbours_A": {"Mo": [2.58, 2.62, 2.74, 2.75, 2.75, 2.77, 2.83, 3.02, 3.28, 3.3, 3.35, 3.36]}, "next_atom_beyond_those_A": 4.05, "Voronoi_volume_A3": 17.4, "Bader_charge_e": 0.02}, "top_over_the_lowest_form_eV": {"r²SCAN": 1.47}}, {"hop": 3, "between_forms": ["G", "C"], "atoms_that_move_A": [["Mo", 1.46], ["Mo", 1.11]], "Mo_at_the_top": {"height_A": 1.38, "neighbours_A": {"Mo": [2.61, 2.64, 2.71, 2.72, 2.73, 2.77, 2.8, 3.02, 3.18, 3.24, 3.32, 3.37]}, "next_atom_beyond_those_A": 4.02, "Voronoi_volume_A3": 17.2, "Bader_charge_e": 0.01}, "top_over_its_two_ends_eV": {"r²SCAN": [0.07, 0.77]}, "top_over_the_lowest_form_eV": {"r²SCAN": 1.53}}, {"hop": 4, "between_forms": ["E", "D"], "atoms_that_move_A": [["Mo", 1.46]], "Mo_at_the_top": {"height_A": 0.02, "neighbours_A": {"Mo": [2.59, 2.61, 2.66, 2.89, 3.05, 3.09, 3.1, 3.11, 3.13]}, "next_atom_beyond_those_A": 3.59, "Voronoi_volume_A3": 19.2, "Bader_charge_e": 0.05}, "top_over_its_two_ends_eV": {"r²SCAN": [0.61, 0.73]}, "top_over_the_lowest_form_eV": {"r²SCAN": 1.6}}, {"hop": 5, "between_forms": ["F", "one that isn't listed"], "atoms_that_move_A": [["Mo", 1.45]], "Mo_at_the_top": {"height_A": 0.02, "neighbours_A": {"Mo": [2.58, 2.63, 2.66, 2.89, 3.03, 3.1, 3.1, 3.11, 3.13]}, "next_atom_beyond_those_A": 3.61, "Voronoi_volume_A3": 19.2, "Bader_charge_e": 0.05}, "top_over_the_lowest_form_eV": {"r²SCAN": 1.6}}], "lowest_route_along_[1-10]": {"hops_in_a_repeat": 10, "repeat_A": {"[1-10]": 4.46, "[11-2]": 0.0}, "highest_hop": 3, "migration_barrier_eV": {"r²SCAN": 1.53, "PBEsol": 1.41, "RPBE": 1.36}}, "lowest_route_along_[11-2]": {"hops_in_a_repeat": 10, "repeat_A": {"[1-10]": 2.23, "[11-2]": 3.86}, "highest_hop": 5, "migration_barrier_eV": {"r²SCAN": 1.6, "PBEsol": 1.48, "RPBE": 1.45}}}, {"defect": "Ta as an interstitial, or on a site beside an interstitial Mo atom", "searched": {"PET-MAD": {"starts": 208, "forms": 87, "paths": 1263}, "r²SCAN": {"forms": 12, "paths": 5, "further_tops_looked_at": 11}}, "forms": [{"form": "A", "Ta": {"height_A": 2.7, "neighbours_A": {"Mo": [2.72, 2.79, 2.84, 2.89, 2.9, 2.92, 2.95, 2.98, 2.98, 3.17, 3.23, 3.23, 3.29, 3.43, 3.5]}, "next_atom_beyond_those_A": 4.29, "Voronoi_volume_A3": 18.3, "from_the_nearest_Mo_site_A": 0.22, "Bader_charge_e": 0.75}, "Mo_atom_farthest_off_a_site": {"height_A": 0.29, "neighbours_A": {"Mo": [2.3, 2.46, 2.62, 2.66, 2.7, 2.75, 2.84, 2.95, 2.97, 2.99, 3.03]}, "next_atom_beyond_those_A": 3.43, "Voronoi_volume_A3": 14.5, "from_the_nearest_Mo_site_A": 1.65}, "Ta_to_that_A": 3.43, "host_atoms_well_off_their_sites": 4, "over_the_lowest_form_eV": {"r²SCAN": 0.0}}, {"form": "B", "Ta": {"height_A": 2.69, "neighbours_A": {"Mo": [2.72, 2.79, 2.85, 2.88, 2.91, 2.91, 2.96, 2.97, 2.99, 3.16, 3.22, 3.24, 3.29, 3.44, 3.51]}, "next_atom_beyond_those_A": 4.3, "Voronoi_volume_A3": 18.3, "from_the_nearest_Mo_site_A": 0.19, "Bader_charge_e": 0.74}, "Mo_atom_farthest_off_a_site": {"height_A": 0.44, "neighbours_A": {"Mo": [2.35, 2.56, 2.68, 2.69, 2.69, 2.79, 2.8, 2.81, 3.04, 3.05, 3.06]}, "next_atom_beyond_those_A": 3.37, "Voronoi_volume_A3": 14.9, "from_the_nearest_Mo_site_A": 1.49}, "Ta_to_that_A": 3.51, "host_atoms_well_off_their_sites": 5, "over_the_lowest_form_eV": {"r²SCAN": 0.0}}, {"form": "C", "Ta": {"height_A": 2.68, "neighbours_A": {"Mo": [2.72, 2.82, 2.85, 2.85, 2.86, 2.95, 2.96, 2.98, 2.98, 3.15, 3.18, 3.28, 3.3, 3.46, 3.5]}, "next_atom_beyond_those_A": 4.3, "Voronoi_volume_A3": 18.3, "from_the_nearest_Mo_site_A": 0.22, "Bader_charge_e": 0.74}, "Mo_atom_farthest_off_a_site": {"height_A": 0.43, "neighbours_A": {"Mo": [2.35, 2.56, 2.68, 2.69, 2.69, 2.78, 2.8, 2.83, 3.04, 3.05, 3.05]}, "next_atom_beyond_those_A": 3.37, "Voronoi_volume_A3": 14.9, "from_the_nearest_Mo_site_A": 1.49}, "Ta_to_that_A": 3.46, "host_atoms_well_off_their_sites": 5, "over_the_lowest_form_eV": {"r²SCAN": 0.01}}, {"form": "D", "Ta": {"height_A": 2.81, "neighbours_A": {"Mo": [2.35, 2.4, 2.66, 2.7, 2.7, 2.78, 2.83, 2.94, 2.95, 2.97, 2.98]}, "next_atom_beyond_those_A": 3.65, "Voronoi_volume_A3": 14.6, "from_the_nearest_Mo_site_A": 0.93, "Bader_charge_e": 0.35}, "Mo_atom_farthest_off_a_site": {"height_A": 0.41, "neighbours_A": {"Ta": [2.4], "Mo": [2.54, 2.68, 2.68, 2.69, 2.8, 2.82, 2.82, 3.03, 3.04, 3.04]}, "next_atom_beyond_those_A": 3.38, "Voronoi_volume_A3": 15.0, "from_the_nearest_Mo_site_A": 1.52}, "Ta_to_that_A": 2.4, "host_atoms_well_off_their_sites": 4, "over_the_lowest_form_eV": {"r²SCAN": 0.94}}], "lowest_form_over_the_lowest_state_of_Ta_here_eV": {"r²SCAN": 0.92, "PBEsol": 0.97, "RPBE": 0.89}, "main_hops": [{"hop": 1, "between_forms": ["C", "D"], "atoms_that_move_A": [["Mo", 2.61], ["Ta", 2.47]], "Ta_at_the_top": {"height_A": 2.72, "neighbours_A": {"Mo": [2.49, 2.51, 2.61, 2.62, 2.67, 2.78, 2.78, 3.03, 3.11]}, "next_atom_beyond_those_A": 3.22, "Voronoi_volume_A3": 16.1, "Bader_charge_e": 0.47}, "top_over_its_two_ends_eV": {"r²SCAN": [2.13, 1.2]}, "top_over_the_lowest_form_eV": {"r²SCAN": 2.14}}, {"hop": 2, "between_forms": ["C", "D"], "atoms_that_move_A": [["Mo", 2.64], ["Ta", 2.61]], "Ta_at_the_top": {"height_A": 2.67, "neighbours_A": {"Mo": [2.49, 2.51, 2.6, 2.62, 2.68, 2.77, 2.79, 3.03, 3.11]}, "next_atom_beyond_those_A": 3.23, "Voronoi_volume_A3": 16.1, "Bader_charge_e": 0.48}, "top_over_its_two_ends_eV": {"r²SCAN": [2.14, 1.2]}, "top_over_the_lowest_form_eV": {"r²SCAN": 2.15}}], "lowest_route_along_[1-10]": {"highest_hop": 2, "migration_barrier_eV": {"r²SCAN": 2.15, "PBEsol": 2.16, "RPBE": 2.03}}, "lowest_route_along_[11-2]": {"highest_hop": 2, "migration_barrier_eV": {"r²SCAN": 2.15, "PBEsol": 2.16, "RPBE": 2.03}}}], "result": {"in the perfect crystal": {"carried_in_r²SCAN_by": "Ta in place of Mo, with one Mo vacancy", "activation_energy_eV": {"r²SCAN": 4.49, "PBEsol": 4.29, "RPBE": 4.02}}, "along [1-10]": {"carried_in_r²SCAN_by": "Ta in place of Mo, with one Mo vacancy", "activation_energy_eV": {"r²SCAN": 2.26, "PBEsol": 2.15, "RPBE": 2.06}}, "along [11-2]": {"carried_in_r²SCAN_by": "Ta in place of Mo, with one Mo vacancy", "activation_energy_eV": {"r²SCAN": 2.33, "PBEsol": 2.21, "RPBE": 2.16}}, "segregation_energy_eV_negative_if_bound": {"r²SCAN": 0.03, "PBEsol": 0.04, "RPBE": 0.02}, "easiest_top_over_the_lowest_state_in_the_perfect_crystal_eV": {"r²SCAN": 2.29, "PBEsol": 2.18, "RPBE": 2.08}, "easiest_direction_less_the_perfect_crystal_eV": {"r²SCAN": -2.23, "PBEsol": -2.15, "RPBE": -1.96}, "agreement": "The methods agree on the sign. In r²SCAN, PBEsol and RPBE the activation energy is lower along the boundary. They span 0.27 eV, or 12% of the largest.", "with_the_segregation_energy_counted": {"about": "That difference plus the segregation energy is the change in the activation energy of the flux of Ta, while it's dilute and in equilibrium with the perfect crystal. A strongly bound one soon fills its sites, and then gains less.", "easiest_direction_less_the_perfect_crystal_eV": {"r²SCAN": -2.2, "PBEsol": -2.11, "RPBE": -1.94}, "agreement": "The methods agree on the sign. In r²SCAN, PBEsol and RPBE that flux has a lower activation energy along the boundary. They span 0.26 eV, or 12% of the largest."}, "log10_rates": {"about": "The common logarithm of (kT/h) exp(−E/kT), per second, with that activation energy as E. The prefactor is assumed, and entropies and correlation are left out, so it may be off by a few powers of ten.", "at_100_C": {"easiest direction": {"r²SCAN": -17.6, "PBEsol": -16.1, "RPBE": -14.9, "spread": 2.7}, "perfect crystal": {"r²SCAN": -47.8, "PBEsol": -45.1, "RPBE": -41.4, "spread": 6.4}}, "at_400_C": {"easiest direction": {"r²SCAN": -3.8, "PBEsol": -2.9, "RPBE": -2.3, "spread": 1.5}, "perfect crystal": {"r²SCAN": -20.5, "PBEsol": -19.0, "RPBE": -17.0, "spread": 3.5}}}}, "structures": {"of": "Ta in place of Mo, with one Mo vacancy, at the boundary, relaxed in r²SCAN", "cell_A": [[8.9117, 0.0, 0.0], [4.4559, 7.7178, 0.0], [0.0, 0.0, 27.8113]], "boundary_at_z_A": 13.91, "symbols": "Mo Mo Mo Mo Mo Mo Mo Mo Mo Mo Mo Mo Mo Mo Mo Mo Mo Mo Mo Mo Mo Mo Mo Mo Mo Mo Mo Mo Mo Mo Mo Mo Mo Mo Mo Mo Mo Mo Mo Mo Mo Mo Mo Mo Mo Mo Mo Mo Mo Mo Mo Mo Mo Mo Mo Mo Mo Mo Mo Mo Mo Mo Mo Mo Mo Mo Mo Mo Mo Mo Mo Mo Mo Mo Mo Mo Mo Mo Mo Mo Mo Mo Mo Mo Mo Mo Mo Mo Mo Mo Mo Mo Mo Mo Mo Mo Mo Mo Mo Mo Mo Mo Mo Mo Mo Mo Mo Mo Mo Mo Mo Mo Mo Mo Mo Mo Mo Mo Ta", "lowest_form_A": [[3.34, 1.93, 0.01], [1.06, 0.78, 1.22], [5.52, 3.34, 1.92], [5.62, 3.09, 25.91], [1.17, 0.51, 26.6], [5.57, 5.79, 0.01], [3.29, 4.64, 1.22], [7.74, 7.2, 1.92], [7.85, 6.95, 25.91], [3.4, 4.37, 26.6], [7.8, 1.93, 0.01], [5.51, 0.78, 1.22], [9.97, 3.34, 1.92], [10.08, 3.09, 25.91], [5.63, 0.51, 26.6], [10.03, 5.79, 0.01], [7.74, 4.64, 1.22], [12.2, 7.2, 1.92], [12.31, 6.95, 25.91], [7.85, 4.37, 26.6], [3.28, 2.06, 2.87], [1.06, 0.77, 3.8], [5.51, 3.35, 4.7], [3.28, 2.06, 5.61], [1.05, 0.78, 6.54], [5.5, 3.35, 7.46], [3.28, 2.06, 8.37], [1.05, 0.77, 9.28], [5.5, 3.35, 10.18], [3.27, 2.06, 11.12], [1.04, 0.77, 12.02], [5.49, 3.32, 12.92], [3.28, 2.06, 13.82], [7.75, 4.61, 14.78], [3.36, 1.91, 16.6], [5.67, 3.05, 17.84], [1.16, 0.5, 18.48], [3.4, 1.81, 19.46], [5.62, 3.09, 20.4], [1.18, 0.5, 21.28], [3.4, 1.8, 22.2], [5.63, 3.08, 23.12], [1.17, 0.52, 24.02], [3.4, 1.79, 24.95], [5.51, 5.92, 2.87], [3.29, 4.63, 3.8], [7.74, 7.21, 4.7], [5.51, 5.92, 5.62], [3.28, 4.63, 6.54], [7.74, 7.21, 7.46], [5.5, 5.92, 8.37], [3.28, 4.64, 9.28], [7.73, 7.2, 10.19], [5.5, 5.92, 11.12], [3.28, 4.64, 12.02], [7.74, 7.22, 12.93], [5.45, 5.95, 13.85], [7.68, 7.19, 15.45], [3.27, 4.79, 14.88], [5.61, 5.76, 16.66], [7.9, 6.94, 17.84], [3.41, 4.42, 18.45], [5.6, 5.68, 19.41], [7.86, 6.95, 20.4], [3.41, 4.38, 21.28], [5.62, 5.66, 22.2], [7.86, 6.94, 23.12], [3.4, 4.38, 24.02], [5.63, 5.65, 24.95], [7.74, 2.06, 2.87], [5.52, 0.77, 3.8], [9.97, 3.35, 4.7], [7.74, 2.06, 5.61], [5.51, 0.78, 6.53], [9.96, 3.35, 7.46], [7.73, 2.06, 8.37], [5.51, 0.78, 9.29], [9.96, 3.35, 10.18], [7.73, 2.07, 11.11], [5.51, 0.77, 12.02], [9.98, 3.33, 12.91], [7.76, 2.04, 13.85], [0.89, 0.69, 14.92], [5.48, 3.38, 15.45], [7.82, 1.92, 16.67], [10.06, 3.08, 17.83], [5.66, 0.5, 18.53], [7.87, 1.76, 19.45], [10.1, 3.09, 20.39], [5.64, 0.5, 21.28], [7.86, 1.79, 22.2], [10.09, 3.08, 23.12], [5.63, 0.52, 24.02], [7.86, 1.79, 24.95], [9.97, 5.92, 2.87], [7.74, 4.63, 3.8], [12.19, 7.21, 4.7], [9.96, 5.92, 5.61], [7.74, 4.63, 6.54], [12.19, 7.21, 7.45], [9.97, 5.92, 8.37], [7.73, 4.64, 9.28], [12.19, 7.2, 10.2], [9.95, 5.92, 11.11], [7.72, 4.64, 12.03], [12.16, 7.22, 12.94], [9.98, 5.91, 13.85], [10.02, 3.32, 15.43], [10.01, 5.75, 16.67], [12.29, 7.0, 17.39], [7.86, 4.38, 18.59], [10.14, 5.67, 19.44], [12.32, 6.94, 20.32], [7.86, 4.37, 21.28], [10.1, 5.66, 22.2], [12.32, 6.94, 23.12], [7.86, 4.38, 24.02], [10.09, 5.65, 24.95], [5.71, 0.65, 15.1]], "top_of_the_easiest_route_A": [[3.34, 1.93, 0.01], [1.06, 0.78, 1.22], [5.52, 3.34, 1.92], [5.62, 3.09, 25.91], [1.17, 0.51, 26.6], [5.57, 5.79, 0.01], [3.29, 4.64, 1.22], [7.74, 7.2, 1.92], [7.85, 6.95, 25.91], [3.4, 4.37, 26.6], [7.8, 1.93, 0.01], [5.51, 0.78, 1.22], [9.97, 3.34, 1.92], [10.08, 3.09, 25.91], [5.63, 0.51, 26.6], [10.03, 5.79, 0.01], [7.74, 4.64, 1.22], [12.2, 7.2, 1.92], [12.31, 6.95, 25.91], [7.85, 4.37, 26.6], [3.29, 2.06, 2.87], [1.07, 0.77, 3.8], [5.53, 3.34, 4.7], [3.3, 2.05, 5.61], [1.08, 0.77, 6.54], [5.54, 3.34, 7.45], [3.31, 2.05, 8.38], [1.08, 0.76, 9.28], [5.56, 3.33, 10.2], [3.32, 2.05, 11.09], [1.1, 0.77, 12.02], [5.51, 3.3, 12.86], [3.38, 1.97, 13.9], [5.84, 3.48, 15.33], [3.41, 1.82, 16.61], [5.54, 3.06, 17.73], [1.15, 0.54, 18.52], [3.36, 1.82, 19.46], [5.62, 3.1, 20.38], [1.16, 0.52, 21.28], [3.38, 1.8, 22.2], [5.62, 3.09, 23.11], [1.16, 0.52, 24.02], [3.4, 1.8, 24.95], [5.52, 5.92, 2.87], [3.3, 4.63, 3.8], [7.75, 7.2, 4.7], [5.53, 5.91, 5.61], [3.3, 4.62, 6.54], [7.76, 7.2, 7.45], [5.54, 5.91, 8.37], [3.31, 4.62, 9.28], [7.77, 7.17, 10.19], [5.55, 5.89, 11.1], [3.31, 4.59, 12.03], [7.76, 7.22, 12.85], [5.45, 5.9, 13.82], [7.66, 6.5, 15.27], [3.08, 4.19, 15.29], [5.5, 5.76, 16.66], [7.84, 7.04, 17.72], [3.36, 4.37, 18.55], [5.63, 5.66, 19.45], [7.84, 6.95, 20.37], [3.38, 4.38, 21.28], [5.62, 5.66, 22.2], [7.85, 6.94, 23.11], [3.39, 4.38, 24.02], [5.62, 5.65, 24.95], [7.75, 2.06, 2.87], [5.52, 0.77, 3.8], [9.98, 3.34, 4.7], [7.76, 2.05, 5.61], [5.53, 0.77, 6.54], [9.99, 3.34, 7.45], [7.77, 2.05, 8.37], [5.54, 0.76, 9.27], [9.99, 3.33, 10.19], [7.78, 2.06, 11.11], [5.55, 0.75, 12.01], [10.06, 3.31, 12.94], [7.81, 1.97, 13.85], [1.25, 1.0, 15.08], [5.53, 0.72, 14.85], [7.82, 1.86, 16.71], [10.13, 3.06, 17.56], [5.6, 0.54, 18.58], [7.85, 1.84, 19.45], [10.05, 3.1, 20.35], [5.61, 0.52, 21.29], [7.85, 1.81, 22.2], [10.07, 3.09, 23.11], [5.62, 0.52, 24.02], [7.85, 1.8, 24.95], [9.97, 5.92, 2.87], [7.75, 4.63, 3.8], [12.21, 7.2, 4.7], [9.98, 5.91, 5.61], [7.76, 4.62, 6.54], [12.22, 7.19, 7.45], [9.99, 5.91, 8.37], [7.77, 4.62, 9.29], [12.23, 7.19, 10.18], [9.99, 5.89, 11.1], [7.78, 4.62, 12.15], [12.23, 7.19, 12.84], [10.06, 5.88, 13.85], [8.82, 3.95, 15.29], [10.08, 5.75, 16.7], [12.26, 6.97, 17.86], [7.82, 4.4, 18.42], [10.04, 5.64, 19.46], [12.3, 6.95, 20.41], [7.85, 4.38, 21.27], [10.07, 5.66, 22.2], [12.3, 6.94, 23.13], [7.85, 4.38, 24.02], [10.08, 5.65, 24.95], [12.28, 7.11, 15.39]]}, "run_times": ["search for forms and paths on the learned potential PET-MAD, 29 runs (119 to 129 atoms): 1 to 3,267 s each on 8 vCPUs (AMD EPYC, AMD EPYC 9755, Intel Xeon).", "search for forms and paths on the learned potential PET-MAD, 3 runs (119 to 121 atoms): 35 to 2,824 s each on 16 vCPUs (AMD EPYC 9755, Intel Xeon).", "force constants on the learned potential PET-MAD, from which DFT's optimiser starts, 26 runs (119 to 121 atoms): 30 to 221 s each on 8 vCPUs (AMD EPYC, AMD EPYC 9755, Intel Xeon).", "r²SCAN relaxations of forms, paths and saddles in the DFT code, 28 runs (119 to 121 atoms): 13 to 210 s each on one H100.", "r²SCAN single point, with a search for lower electronic states, in the DFT code, 21 runs (119 to 128 atoms): 33 to 52 s each on one H100.", "PBEsol stresses of the perfect crystal, for its lattice, in the DFT code (1 atoms): 5 s on 16 vCPUs (AMD EPYC).", "PBEsol single point, with a search for lower electronic states, in the DFT code, 14 runs (119 to 128 atoms): 20 to 30 s each on one H100.", "RPBE stresses of the perfect crystal, for its lattice, in the DFT code (1 atoms): 4 s on 16 vCPUs (AMD EPYC).", "RPBE single point, with a search for lower electronic states, in the DFT code, 14 runs (119 to 128 atoms): 17 to 29 s each on one H100.", "r²SCAN single point, with a search for lower electronic states, in the DFT code, 9 runs (119 to 128 atoms): 265 to 1,072 s each on 16 vCPUs (AMD EPYC, AMD EPYC 9755, Intel Xeon, Intel Xeon 6975P-C).", "PBEsol single point, with a search for lower electronic states, in the DFT code, 4 runs (119 to 128 atoms): 143 to 241 s each on 16 vCPUs (AMD EPYC).", "RPBE single point, with a search for lower electronic states, in the DFT code, 4 runs (119 to 128 atoms): 108 to 425 s each on 16 vCPUs (AMD EPYC, AMD EPYC 9755).", "r²SCAN relaxations of forms, paths and saddles in the DFT code, 8 runs (127 to 128 atoms): 218 to 1,618 s each on 8 vCPUs (AMD EPYC, AMD EPYC 9755, Intel Xeon 6975P-C)."]}